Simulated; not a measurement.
{"material": "R-3m Bi(0001) on Pmc2₁ AlInN₂(100) [wurtzite (11-20)]", "family": "metals on semiconductors and insulators", "design": {"substrate": "AlInN2", "film": "Bi", "fit": 1}, "method": "One abrupt interface between two stoichiometric slabs in vacuum, at 0 K, with the film strained to the substrate. Indices are on the axes of each space group's standard setting. Each crystal was relaxed beforehand in r²SCAN+rVV10 in VASP. The learned potential PET-MAD ranked its faces and endings, and with D3 chose the arrangement, and but for magnetic metals and some other magnets set the film's thinning and inner displacements and each slab's far face, which DFT holds as they are. r²SCAN+rVV10 in our DFT code (PAW, 480 eV, dipole correction) relaxed up to 6 Å on each side of the interface, and the same atoms of each slab alone, for up to three pairs of endings. The values are those of the pair with the highest work of separation less the cost of its two cuts, which is the potential's less what the bare slabs gain in DFT. Band edges are those of the unstrained bulk crystals in HSE06, plus any spin–orbit shift from r²SCAN in VASP, lined up by the atoms' potentials in each slab's middle, and followed to the interface along any field there.", "check_against_measurements": {"summary": "The barriers were compared with published measurements on 249 pairs, whatever face was measured and with a pair's two barriers related by its measured gap, and were 0.45 eV off for electrons and 0.53 for holes (root mean square), with the largest misses on wide gaps. Their differences between two substrates under one metal beat predicting none, though for electrons only narrowly without the gaps of over 5 eV, but those between two metals on one substrate didn't: they were 0.44 eV off against 0.38, though 70% of those measured at 0.2 eV or more had the right sign. The works were compared with those of 62 pairs, mostly from liquid drops on ceramics or glass and then raised by 28% (the median by which the solid metals' calculated surface energies exceed their liquids' measured surface tensions), and were 0.76 J/m² too high on average, most of all on nitrides, SiC and diamond, and their differences were worse than predicting none (1.04 against 0.54 J/m²). The dipole is unchecked. Where two metals' barriers were calculated to differ by 0.65 eV or more, the measured difference was typically a third of that, so a ranking of metals is the calculation's, and may not hold in real contacts. The 25 electron barriers that were calculated at 0.6 eV or less, with 1.5 eV or more for holes, were 0.5 eV too low on average. About a fifth of the library was added after this comparison: most of its magnets, ordered alloys and semimetals, every crystal of over 24 atoms, and those with Pr, Nd or a noble gas. Eleven electron barriers with those metals, seven of them Cr's, were then 0.77 eV off, or 0.43 without Cr on BN, which was 2.2 eV too low. Three more were stopped unfinished.", "properties": {"electron barrier": {"bar": "missed, with an error in a change of substrate of 0.63 eV, against a bar of 0.40 and 1.31 for predicting no change", "least_change_taken_as_resolved": "0.65 eV"}, "hole barrier": {"bar": "missed, with an error in a change of substrate of 0.80 eV, against a bar of 0.40 and 1.71 for predicting no change", "least_change_taken_as_resolved": "0.8 eV"}}, "failed": {"a barrier's change between two metals on one substrate": "an error of 0.44 eV, against a bar of 0.40 and 0.38 for predicting no change", "work of separation": "an error in a change of 1.04 J/m², against a bar of 0.45 and 0.54 for predicting no change"}}, "known_limit": "Against measurements of liquid metals on crystals with a gap, this method's works of separation did worse than predicting no change. They are those of ideal, clean faces, and can be many times the measured ones, above all on diamond, SiC and nitrides.", "warnings": ["Under this face, AlInN₂'s ordered cell has planes with unlike shares of In and Al, where a random alloy's are alike. So its bare levels and the values belong to this ordering and ending, and needn't be the alloy's.", "AlInN₂ is a small ordered cell, which stands for a crystal whose mixed atoms are usually disordered. Its gap and band edges may differ from a random one's by a few tenths of an eV.", "Nothing tests how far the two crystals would react in time, or whether this interface could be grown. Other faces, endings or oxygen contents can give very different values."], "caution": "Some of these results are doubtful; see the notes after them.", "substrate": {"formula": "AlInN2", "space_group": "Pmc2_1", "lattice_lengths_A": [3.288, 5.762, 5.368], "face": "(100)", "cells_in_the_ending": 1, "outer_planes_before_relaxing": "In₂N₂, Al₂N₂ at 1.6 Å", "on_the_relaxed_bare_face": "each element's outermost atom lies at a depth of 0.0 Å for N, 0.0 Å for In and 1.6 Å for Al", "hse06_gap_eV": 2.51, "r2scan_rvv10_gap_without_spin_orbit_coupling_eV": 1.75, "spin_orbit_coupling_included": true, "bare_ionisation_energy_eV": 5.72, "bare_electron_affinity_eV": 3.2}, "film": {"formula": "Bi", "space_group": "R-3m", "lattice_lengths_A": [4.524, 4.524, 12.052], "face": "(0001)", "cells_in_the_ending": 1, "outer_planes_before_relaxing": "Bi, Bi at 1.6 Å", "note": "The lattice lengths are the unstrained crystal's, and the bare levels the strained film's.", "bare_work_function_eV": 4.17}, "fit": "7 cells of Bi(0001) on 4 of AlInN₂(100), with [5-4-10] along [010], in 123.7 Å² and 234 atoms; the film is strained by +3.6% and −3.7% in the plane and +0.6% along its normal", "values": {"electron_barrier_eV": 0.8, "hole_barrier_eV": 1.72, "work_of_separation_J_per_m2": 0.8, "shortest_distance_across_A": 2.27, "interface_dipole_eV": 0.17}, "standard_errors": {}, "definitions": {"electron_barrier_eV": "The substrate's conduction edge less the Fermi level.", "hole_barrier_eV": "The Fermi level less the substrate's valence edge.", "work_of_separation_J_per_m2": "The energy to part the interface into two relaxed slabs, with the film still strained.", "shortest_distance_across_A": "The shortest distance between an atom of the substrate and one of the film.", "interface_dipole_eV": "How far joining raises the film's levels against the substrate's, from where a common vacuum level puts them."}, "search": ["the learned potential PET-MAD, with D3's dispersion, relaxed 32 placings of 2 pairs of endings, and has a work of separation of 0.84 J/m² for this one", "AlInN₂ ends, before relaxing and in one cell of its face, in In₂N₂, Al₂N₂ at 1.6 Å", "Bi ends, before relaxing and in one cell of its face, in Bi, Bi at 1.6 Å", "AlInN₂'s indices are on its ordered cell's axes, and its (100) is the (11-20) face of its parent wurtzite"], "other_endings": ["in the same DFT with AlInN₂ ending in Al₂N₂, In₂N₂ at 1.6 Å, which ranks 0.24 J/m² behind: electron barrier 0.40 eV, hole barrier 2.12 eV, dipole −0.51 eV and work of separation 0.56 J/m², with a bare ionisation energy of 6.79 eV for AlInN₂ and Bi–N nearest across (its joined cell's furthest atom, of Bi, moved 0.42 Å)"], "bonding": "shortest distance across 2.27 Å (Bi–N, the film's atom first); contacts within 1.17 times their covalent radii and 0.7 Å of both atoms' shortest: Bi–N 4.0 per nm² at 2.27–2.36 Å, Bi–In 4.0 per nm² at 2.86–3.12 Å", "structure": {"cell_A": [[0.0, 11.524, 0.0], [-10.736, -5.762, 0.0], [0.0, 0.0, 43.2]], "symbols": "Al Al N N In In N N Al Al N N In In N N Al Al N N In In N N Al Al N N In In N N Al Al N N In In N N Al Al N N In In N N Al Al N N In In N N Al Al N N In In N N Al Al N N In In N N Al Al N N In In N N Al Al N N In In N N Al Al N N In In N N Al Al N N In In N N Al Al N N In In N N Al Al N N In In N N Al Al N N In In N N Al Al N N In In N N Al Al N N In In N N Al Al N N In In N N Al Al N N In In N N Al Al N N In In N N Al Al N N In In N N Al Al N N In In N N Al Al N N In In N N Bi Bi Bi Bi Bi Bi Bi Bi Bi Bi Bi Bi Bi Bi Bi Bi Bi Bi Bi Bi Bi Bi Bi Bi Bi Bi Bi Bi Bi Bi Bi Bi Bi Bi Bi Bi Bi Bi Bi Bi Bi Bi", "substrate_atoms": 192, "positions_from_the_learned_potential_A": [[-2.61, 3.59, 6.85], [-5.29, 2.18, 6.85], [-0.86, 3.67, 6.54], [-3.54, 2.1, 6.54], [-5.39, 4.79, 8.12], [-2.71, 0.98, 8.12], [-3.22, 4.67, 8.24], [-0.54, 1.09, 8.24], [-2.67, 3.79, 9.88], [-5.35, 1.97, 9.88], [-0.78, 3.68, 9.83], [-3.47, 2.08, 9.83], [-5.36, 4.75, 11.49], [-2.68, 1.01, 11.49], [-3.18, 4.67, 11.49], [-0.5, 1.09, 11.49], [-2.67, 3.81, 13.14], [-5.36, 1.96, 13.14], [-0.8, 3.65, 13.14], [-3.48, 2.11, 13.14], [-5.36, 4.75, 14.78], [-2.68, 1.01, 14.78], [-3.18, 4.67, 14.78], [-0.5, 1.09, 14.78], [-2.67, 3.81, 16.43], [-5.36, 1.96, 16.43], [-0.8, 3.65, 16.43], [-3.48, 2.11, 16.43], [-5.36, 4.75, 18.07], [-2.68, 1.01, 18.07], [-3.18, 4.67, 18.07], [-0.5, 1.09, 18.07], [-2.67, 3.81, 19.71], [-5.36, 1.96, 19.71], [-0.8, 3.65, 19.71], [-3.48, 2.11, 19.71], [-5.38, 4.75, 21.36], [-2.71, 1.01, 21.37], [-3.2, 4.68, 21.34], [-0.53, 1.08, 21.33], [-2.7, 3.82, 22.96], [-5.38, 1.96, 23.0], [-0.84, 3.65, 23.03], [-3.51, 2.12, 23.06], [-5.44, 4.84, 24.69], [-2.71, 0.98, 24.68], [-3.31, 4.8, 24.48], [-0.55, 1.02, 24.5], [-2.61, 9.35, 6.85], [-5.29, 7.94, 6.85], [-0.86, 9.43, 6.54], [-3.54, 7.86, 6.54], [-5.39, -0.97, 8.12], [-2.71, 6.74, 8.12], [-3.22, -1.09, 8.24], [-0.54, 6.86, 8.24], [-2.67, 9.56, 9.88], [-5.35, 7.73, 9.88], [-0.78, 9.44, 9.83], [-3.47, 7.85, 9.83], [-5.36, -1.01, 11.49], [-2.68, 6.78, 11.49], [-3.18, -1.09, 11.49], [-0.5, 6.86, 11.49], [-2.67, 9.57, 13.14], [-5.36, 7.72, 13.14], [-0.8, 9.41, 13.14], [-3.48, 7.87, 13.14], [-5.36, -1.01, 14.78], [-2.68, 6.78, 14.78], [-3.18, -1.09, 14.78], [-0.5, 6.86, 14.78], [-2.67, 9.57, 16.43], [-5.36, 7.72, 16.43], [-0.8, 9.41, 16.43], [-3.48, 7.87, 16.43], [-5.36, -1.01, 18.07], [-2.68, 6.78, 18.07], [-3.18, -1.09, 18.07], [-0.5, 6.86, 18.07], [-2.67, 9.57, 19.71], [-5.36, 7.72, 19.71], [-0.8, 9.41, 19.71], [-3.48, 7.87, 19.71], [-5.37, -0.99, 21.34], [-2.69, 6.78, 21.38], [-3.2, -1.09, 21.34], [-0.51, 6.85, 21.33], [-2.69, 9.58, 22.98], [-5.37, 7.74, 22.95], [-0.81, 9.41, 23.01], [-3.5, 7.87, 23.06], [-5.38, -1.07, 24.65], [-2.61, 6.86, 24.75], [-3.24, -1.05, 24.54], [-0.54, 6.78, 24.52], [-7.98, -2.17, 6.85], [-10.66, -3.59, 6.85], [-6.23, -2.09, 6.54], [-8.91, -3.67, 6.54], [-0.03, 4.79, 8.12], [-8.08, 6.74, 8.12], [-8.59, -1.09, 8.24], [-5.9, 6.86, 8.24], [-8.04, -1.97, 9.88], [-10.72, -3.79, 9.88], [-6.15, -2.08, 9.83], [-8.83, -3.68, 9.83], [-10.73, -1.01, 11.49], [-8.05, 6.78, 11.49], [-8.55, -1.09, 11.49], [-5.87, 6.86, 11.49], [-8.04, -1.96, 13.14], [-10.73, -3.81, 13.14], [-6.16, -2.11, 13.14], [-8.85, -3.65, 13.14], [-10.73, -1.01, 14.78], [-8.05, 6.78, 14.78], [-8.55, -1.09, 14.78], [-5.87, 6.86, 14.78], [-8.04, -1.96, 16.43], [-10.73, -3.81, 16.43], [-6.16, -2.11, 16.43], [-8.85, -3.65, 16.43], [-10.73, -1.01, 18.07], [-8.05, 6.78, 18.07], [-8.55, -1.09, 18.07], [-5.87, 6.86, 18.07], [-8.04, -1.96, 19.71], [-10.73, -3.81, 19.71], [-6.16, -2.11, 19.71], [-8.85, -3.65, 19.71], [-0.02, 4.76, 21.36], [-8.06, 6.76, 21.35], [-8.58, -1.08, 21.31], [-5.88, 6.84, 21.34], [-8.06, -1.94, 22.94], [-0.03, 1.96, 22.93], [-6.18, -2.11, 22.97], [-8.89, -3.65, 22.98], [-10.67, -0.98, 24.62], [-8.16, 6.86, 24.67], [-8.59, -1.1, 24.48], [-6.0, 6.9, 24.54], [-7.98, 3.59, 6.85], [-10.66, 2.18, 6.85], [-6.23, 3.67, 6.54], [-8.91, 2.1, 6.54], [-0.03, 10.55, 8.12], [-8.08, 0.98, 8.12], [-8.59, 4.67, 8.24], [-5.9, 1.09, 8.24], [-8.04, 3.79, 9.88], [-10.72, 1.97, 9.88], [-6.15, 3.68, 9.83], [-8.83, 2.08, 9.83], [-10.73, 4.75, 11.49], [-8.05, 1.01, 11.49], [-8.55, 4.67, 11.49], [-5.87, 1.09, 11.49], [-8.04, 3.81, 13.14], [-10.73, 1.96, 13.14], [-6.16, 3.65, 13.14], [-8.85, 2.11, 13.14], [-10.73, 4.75, 14.78], [-8.05, 1.01, 14.78], [-8.55, 4.67, 14.78], [-5.87, 1.09, 14.78], [-8.04, 3.81, 16.43], [-10.73, 1.96, 16.43], [-6.16, 3.65, 16.43], [-8.85, 2.11, 16.43], [-10.73, 4.75, 18.07], [-8.05, 1.01, 18.07], [-8.55, 4.67, 18.07], [-5.87, 1.09, 18.07], [-8.04, 3.81, 19.71], [-10.73, 1.96, 19.71], [-6.16, 3.65, 19.71], [-8.85, 2.11, 19.71], [-0.02, 10.51, 21.36], [-8.07, 1.01, 21.36], [-8.57, 4.67, 21.34], [-5.88, 1.11, 21.36], [-8.07, 3.81, 22.96], [-0.01, 7.69, 22.99], [-6.18, 3.67, 23.06], [-8.86, 2.12, 23.03], [-0.05, 10.44, 24.71], [-8.12, 0.92, 24.63], [-8.66, 4.76, 24.51], [-5.96, 1.01, 24.55], [-2.87, 3.76, 36.66], [-2.32, 1.24, 35.06], [-0.21, 2.77, 32.51], [-2.81, 3.57, 30.87], [-8.04, 6.88, 27.83], [-10.7, -3.61, 26.45], [-10.54, -5.29, 36.66], [-9.99, 3.71, 35.06], [-7.88, 5.24, 32.51], [-10.48, -5.49, 30.88], [-5.02, 4.46, 28.57], [-7.72, 4.09, 26.51], [-4.4, -0.35, 36.66], [-3.86, 8.65, 35.06], [-1.74, 10.18, 32.51], [-4.31, -0.56, 30.88], [-10.06, 3.45, 28.63], [-1.86, 9.75, 26.81], [-7.47, 2.94, 36.66], [-6.92, 0.41, 35.06], [-4.81, 1.95, 32.51], [-7.33, 2.72, 30.86], [-2.08, 0.85, 28.3], [-5.15, 1.59, 26.65], [-1.33, 7.88, 36.66], [-0.79, 5.35, 35.06], [-9.41, 1.12, 32.51], [-1.14, 7.64, 30.87], [-6.64, -0.47, 28.41], [-9.2, 0.85, 27.37], [-5.93, 7.06, 36.66], [-5.39, 4.53, 35.06], [-3.27, 6.06, 32.51], [-5.8, 6.81, 30.92], [-0.5, 4.85, 28.64], [-2.73, 3.91, 26.46], [-9.0, -1.18, 36.66], [-8.46, -3.7, 35.06], [-6.34, -2.17, 32.51], [-8.9, -1.4, 30.91], [-3.16, 6.95, 27.81], [-5.67, 8.16, 26.46]], "relaxed_positions_A": [[-2.61, 3.59, 6.85], [-5.29, 2.18, 6.85], [-0.86, 3.67, 6.54], [-3.54, 2.1, 6.54], [-5.39, 4.79, 8.12], [-2.71, 0.98, 8.12], [-3.22, 4.67, 8.24], [-0.54, 1.09, 8.24], [-2.67, 3.79, 9.88], [-5.35, 1.97, 9.88], [-0.78, 3.68, 9.83], [-3.47, 2.08, 9.83], [-5.36, 4.75, 11.49], [-2.68, 1.01, 11.49], [-3.18, 4.67, 11.49], [-0.5, 1.09, 11.49], [-2.67, 3.81, 13.14], [-5.36, 1.96, 13.14], [-0.8, 3.65, 13.14], [-3.48, 2.11, 13.14], [-5.36, 4.75, 14.78], [-2.68, 1.01, 14.78], [-3.18, 4.67, 14.78], [-0.5, 1.09, 14.78], [-2.67, 3.81, 16.43], [-5.36, 1.96, 16.43], [-0.8, 3.65, 16.43], [-3.48, 2.11, 16.43], [-5.36, 4.75, 18.07], [-2.68, 1.01, 18.07], [-3.18, 4.67, 18.07], [-0.5, 1.09, 18.07], [-2.67, 3.81, 19.71], [-5.36, 1.96, 19.71], [-0.8, 3.65, 19.71], [-3.48, 2.11, 19.71], [-5.38, 4.74, 21.37], [-2.71, 1.02, 21.39], [-3.2, 4.68, 21.33], [-0.53, 1.09, 21.33], [-2.71, 3.83, 22.96], [-5.4, 1.96, 23.01], [-0.84, 3.64, 23.02], [-3.52, 2.13, 23.06], [-5.41, 4.86, 24.68], [-2.72, 0.97, 24.69], [-3.29, 4.81, 24.49], [-0.57, 1.03, 24.53], [-2.61, 9.35, 6.85], [-5.29, 7.94, 6.85], [-0.86, 9.43, 6.54], [-3.54, 7.86, 6.54], [-5.39, -0.97, 8.12], [-2.71, 6.74, 8.12], [-3.22, -1.09, 8.24], [-0.54, 6.86, 8.24], [-2.67, 9.56, 9.88], [-5.35, 7.73, 9.88], [-0.78, 9.44, 9.83], [-3.47, 7.85, 9.83], [-5.36, -1.01, 11.49], [-2.68, 6.78, 11.49], [-3.18, -1.09, 11.49], [-0.5, 6.86, 11.49], [-2.67, 9.57, 13.14], [-5.36, 7.72, 13.14], [-0.8, 9.41, 13.14], [-3.48, 7.87, 13.14], [-5.36, -1.01, 14.78], [-2.68, 6.78, 14.78], [-3.18, -1.09, 14.78], [-0.5, 6.86, 14.78], [-2.67, 9.57, 16.43], [-5.36, 7.72, 16.43], [-0.8, 9.41, 16.43], [-3.48, 7.87, 16.43], [-5.36, -1.01, 18.07], [-2.68, 6.78, 18.07], [-3.18, -1.09, 18.07], [-0.5, 6.86, 18.07], [-2.67, 9.57, 19.71], [-5.36, 7.72, 19.71], [-0.8, 9.41, 19.71], [-3.48, 7.87, 19.71], [-5.37, -0.99, 21.35], [-2.69, 6.79, 21.4], [-3.2, -1.09, 21.32], [-0.51, 6.86, 21.32], [-2.71, 9.59, 22.99], [-5.37, 7.74, 22.96], [-0.83, 9.41, 23.01], [-3.5, 7.88, 23.08], [-5.42, -1.05, 24.63], [-2.62, 6.89, 24.79], [-3.3, -1.02, 24.5], [-0.56, 6.78, 24.51], [-7.98, -2.17, 6.85], [-10.66, -3.59, 6.85], [-6.23, -2.09, 6.54], [-8.91, -3.67, 6.54], [-0.03, 4.79, 8.12], [-8.08, 6.74, 8.12], [-8.59, -1.09, 8.24], [-5.9, 6.86, 8.24], [-8.04, -1.97, 9.88], [-10.72, -3.79, 9.88], [-6.15, -2.08, 9.83], [-8.83, -3.68, 9.83], [-10.73, -1.01, 11.49], [-8.05, 6.78, 11.49], [-8.55, -1.09, 11.49], [-5.87, 6.86, 11.49], [-8.04, -1.96, 13.14], [-10.73, -3.81, 13.14], [-6.16, -2.11, 13.14], [-8.85, -3.65, 13.14], [-10.73, -1.01, 14.78], [-8.05, 6.78, 14.78], [-8.55, -1.09, 14.78], [-5.87, 6.86, 14.78], [-8.04, -1.96, 16.43], [-10.73, -3.81, 16.43], [-6.16, -2.11, 16.43], [-8.85, -3.65, 16.43], [-10.73, -1.01, 18.07], [-8.05, 6.78, 18.07], [-8.55, -1.09, 18.07], [-5.87, 6.86, 18.07], [-8.04, -1.96, 19.71], [-10.73, -3.81, 19.71], [-6.16, -2.11, 19.71], [-8.85, -3.65, 19.71], [-0.02, 4.76, 21.37], [-8.06, 6.77, 21.36], [-8.58, -1.08, 21.3], [-5.88, 6.84, 21.35], [-8.07, -1.94, 22.94], [-0.04, 1.96, 22.95], [-6.2, -2.12, 22.95], [-8.9, -3.64, 23.0], [-10.67, -0.97, 24.6], [-8.15, 6.87, 24.68], [-8.59, -1.06, 24.47], [-5.99, 6.9, 24.56], [-7.98, 3.59, 6.85], [-10.66, 2.18, 6.85], [-6.23, 3.67, 6.54], [-8.91, 2.1, 6.54], [-0.03, 10.55, 8.12], [-8.08, 0.98, 8.12], [-8.59, 4.67, 8.24], [-5.9, 1.09, 8.24], [-8.04, 3.79, 9.88], [-10.72, 1.97, 9.88], [-6.15, 3.68, 9.83], [-8.83, 2.08, 9.83], [-10.73, 4.75, 11.49], [-8.05, 1.01, 11.49], [-8.55, 4.67, 11.49], [-5.87, 1.09, 11.49], [-8.04, 3.81, 13.14], [-10.73, 1.96, 13.14], [-6.16, 3.65, 13.14], [-8.85, 2.11, 13.14], [-10.73, 4.75, 14.78], [-8.05, 1.01, 14.78], [-8.55, 4.67, 14.78], [-5.87, 1.09, 14.78], [-8.04, 3.81, 16.43], [-10.73, 1.96, 16.43], [-6.16, 3.65, 16.43], [-8.85, 2.11, 16.43], [-10.73, 4.75, 18.07], [-8.05, 1.01, 18.07], [-8.55, 4.67, 18.07], [-5.87, 1.09, 18.07], [-8.04, 3.81, 19.71], [-10.73, 1.96, 19.71], [-6.16, 3.65, 19.71], [-8.85, 2.11, 19.71], [-0.02, 10.51, 21.37], [-8.07, 1.02, 21.38], [-8.57, 4.67, 21.34], [-5.88, 1.12, 21.36], [-8.08, 3.82, 22.98], [-0.03, 7.7, 22.99], [-6.2, 3.68, 23.08], [-8.87, 2.13, 23.04], [-0.09, 10.45, 24.72], [-8.15, 0.98, 24.67], [-8.69, 4.77, 24.51], [-5.99, 1.02, 24.57], [-2.8, 3.75, 36.69], [-2.26, 1.22, 35.09], [-0.14, 2.75, 32.54], [-2.73, 3.55, 30.91], [-8.07, 6.95, 27.8], [-10.72, -3.54, 26.46], [-10.47, -5.31, 36.69], [-9.92, 3.69, 35.09], [-7.81, 5.22, 32.54], [-10.41, -5.49, 30.91], [-5.0, 4.48, 28.49], [-7.73, 4.11, 26.52], [-4.33, -0.37, 36.69], [-3.79, 8.63, 35.09], [-1.67, 10.16, 32.54], [-4.25, -0.58, 30.9], [-9.85, 3.41, 28.73], [-1.62, 9.72, 27.02], [-7.4, 2.92, 36.69], [-6.86, 0.4, 35.09], [-4.74, 1.93, 32.54], [-7.24, 2.69, 30.91], [-1.99, 0.85, 28.39], [-5.18, 1.61, 26.68], [-1.26, 7.86, 36.69], [-0.72, 5.34, 35.09], [-9.34, 1.11, 32.54], [-1.11, 7.62, 30.92], [-6.6, -0.42, 28.52], [-9.18, 0.79, 27.43], [-5.87, 7.04, 36.69], [-5.32, 4.51, 35.09], [-3.21, 6.05, 32.54], [-5.74, 6.8, 30.94], [-0.57, 4.83, 28.67], [-2.73, 3.83, 26.46], [-8.93, -1.19, 36.69], [-8.39, -3.72, 35.09], [-6.27, -2.19, 32.54], [-8.83, -1.42, 30.91], [-3.15, 6.98, 27.81], [-5.68, 8.23, 26.49]], "largest_force_eV_per_A": 0.05}, "notes_on_the_results": {"warnings": ["Bi has few states at its Fermi level, which its faces, strain or doping can therefore move, and it's calculated without spin–orbit coupling.", "The joined cell has rearranged, moving an atom of Bi in Bi by 2.2 Å, and another search could end elsewhere."]}, "run_times": ["structure search with the learned potential PET-MAD and D3 (234 atoms): 678 s on 16 vCPUs (AMD EPYC).", "r²SCAN+rVV10 potentials and edges of a bulk crystal in our DFT code (8 atoms): 5 s on 16 vCPUs (AMD EPYC).", "HSE06 band edges of a bulk crystal in our DFT code (8 atoms): 9 s on 16 vCPUs (AMD EPYC).", "r²SCAN+rVV10 relaxation of a slab in our DFT code, 5 runs (42 to 234 atoms): 38 to 584 s each on 16 vCPUs (AMD EPYC).", "r²SCAN+rVV10 single point of a slab in our DFT code, 2 runs (234 atoms): 342 to 442 s each on 60 vCPUs (Intel Xeon).", "r²SCAN+rVV10 single point of a slab in our DFT code, 3 runs (42 to 192 atoms): 42 to 399 s each on 16 vCPUs (AMD EPYC, Intel Xeon)."]}